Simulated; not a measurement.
{"reaction": "Ga(CH3)2(NH2) + NH3 → Ga(CH3)(NH2)2 + CH4", "what": "Protolysis in the gas: the NH2 of NH3 takes the place of CH3 on Ga, and that leaves with its H.", "about": "One reaction of two uncharged molecules in the gas. The first is a precursor for atomic layer or chemical vapour deposition, a fragment of one or the product of its earlier exchanges, and the other a co-reactant, etchant, by-product or radical that it may meet. Such reactions run where doses overlap, and are only analogues of those on a surface. The reaction was listed by rule, so the same pair may react faster in another way, and its molecules may never have been made. Each is taken as a monomer, though some, such as BH3 and many of Al's, dimerise. Formulas show which atoms are joined, and no multiple bonds.", "method": {"program": "PySCF 2.15.1, in Gaussian basis sets with density fitting. Elements beyond Kr have scalar-relativistic core potentials, and lighter ones no relativity.", "search": "The learned potential OrbMol-v2 searched each molecule's shapes, conformers and spins. It sought the path from random guesses with the bonds half made, and by drawing the free molecules together, and followed each saddle down on both sides. Isomers of one complex are taken to interconvert freely.", "structures": "The lowest few forms of each molecule and the lowest path's saddles were relaxed in ωB97X-D3(BJ), in def2-TZVP with def2-SVP on C and H. So were that path's intermediates, and the reactants' complex and the deepest one where the potential binds them by over 34 kJ/mol, in one whole spin. That functional also gave the harmonic vibrations (by finite differences), the dipoles, the Mayer bond orders and the Hirshfeld charges, whose free atoms are spherical, spin-restricted Hartree–Fock ones.", "energies": "Single points on those structures in def2-TZVPD, with no counterpoise correction. ωB97M-V is the main method, and each molecule has the spin that is lowest in it. Open shells are unrestricted, and so is a singlet saddle, pair's complex or molecule with a partly filled d shell, where ωB97X-D3(BJ) finds that lower. Those states were tested for stability only in that functional, from which the others start. The d⁰ molecules of Cr, Ru and Os were tested too, unless a doubt says otherwise, but are taken as open shells only where all four functionals prefer that by 8 kJ/mol or more, since exact exchange favours it. Other singlet molecules are restricted and untested. r²SCAN has no exact exchange, and usually puts barriers too low. Spin–orbit coupling is left out, but for the levels of free O, OH and halogen atoms, which are from separate first-order PBE0 runs in our DFT code.", "CCSD(T)": "On restricted Hartree–Fock orbitals with a frozen core, in def2-TZVPP, plus MP2's change on going to def2-QZVPP. It isn't extrapolated to a complete basis. Transition metals' outer s and p shells, and the d shells of Ga to Br and In to I, are correlated in these valence bases with no counterpoise correction, which overbinds their saddles and complexes (by up to 26 kJ/mol, or 39%, in a few tests in MP2).", "thermal_terms": "Ideal gases at 1 bar, of rigid rotors with unscaled harmonic vibrations, each in one conformer. The entropy of modes under about 100 cm⁻¹ is damped by Grimme's formula. All the methods share these terms.", "rates": "Transition-state theory from the free reactants over each saddle, with Eckart's tunnelling. That is in series with their meeting, as hard spheres 5 Å across, and with the products' parting, by detailed balance with such a meeting (or for a single product, with its falling apart at kT/h). They're forward rates, in the limit of high pressure, with any complex in a steady state. An error of 10 kJ/mol changes one eightfold at 300 °C. The shared entropies' error can be tenfold too, and isn't in the spread."}, "known_errors": ["Against measurements on small molecules, ωB97M-V missed three of our five marks. Its reaction enthalpies are off by 7 kJ/mol on average (8%) in 27 cases with no transition metal, which passed, and by 20 (24%) in 14 with one, which missed. Its 16 rates of abstraction are off threefold on average, which passed. Its 12 other rates are off twentyfold, and their changes between like cases by 106%, which missed. The worst are its only two of transition metals: Ti(NMe2)4 with NH3 is ten million times too slow, for no known reason, and Fe(CO)4 with H2, which changes spin, 20,000 times too fast. Its 20 activation energies are off by 7 kJ/mol (42%), which missed. In that order CCSD(T), which lacks that Ti case, is off by 6%, 16%, elevenfold, eightfold and 21%. Four more cases have no calculated rate. Nearly all the rates are of silanes and germanes, and none is of Mo, W, Ru, Rh or Ir, nor of an exchange between centres, a silylation, an addition to an oxo or a transfer of O.", "In 47 random cases with a rate, most of them small, a separate search from other random starts gave one over ten times higher in 1 (2%), by 300,000 times, and over ten times lower in 2.", "DFT refines only the potential's lowest saddle for a stage, unless that fails. "], "molecules": {"Ga(CH3)2(NH2)": {"spin": "singlet", "reacting_bonds": ["Ga–C 1.96 Å, order 1.05"], "charges_e": ["Ga +0.51"], "dipole_D": 0.17, "symmetry_number": 2}, "NH3": {"spin": "singlet", "reacting_bonds": ["H–N 1.01 Å, order 1.00"], "dipole_D": 1.7, "symmetry_number": 3}, "Ga(CH3)(NH2)2": {"spin": "singlet", "reacting_bonds": ["Ga–N 1.82 Å, order 1.15"], "charges_e": ["Ga +0.53"], "dipole_D": 0.11, "symmetry_number": 2}, "CH4": {"spin": "singlet", "reacting_bonds": ["H–C 1.10 Å, order 1.00"], "dipole_D": 0.0, "symmetry_number": 12}}, "reaction_enthalpy_at_298_K_kJ_mol": {"ωB97M-V": -50.3, "PW6B95-D3(BJ)": -51.7, "PBE0-D3(BJ)": -47.8, "r²SCAN-D4": -52.2, "CCSD(T)": -51.4, "range": "4.4 kJ/mol, 9% of their mean size", "signs": "agree"}, "of_which_zero_point_kJ_mol": -1.5, "reaction_entropy_at_298_K_J_mol_K": -1.3, "ωB97M-V_reaction_free_energy_at_1_bar_kJ_mol": {"100 °C": -50.0, "200 °C": -50.1, "300 °C": -50.3, "400 °C": -50.6}, "paths": [{"whole_spin": "singlet", "tries": 176, "path": "The lowest found. A lower one may exist.", "stages": [{"saddle_between": "the reactants' complex and the products' complex, by descents on the potential, whose saddle is like this one", "imaginary_mode_cm-1": "1569i", "enthalpy_over_the_free_reactants_at_298_K_kJ_mol": {"ωB97M-V": 92.0, "PW6B95-D3(BJ)": 92.9, "PBE0-D3(BJ)": 79.7, "r²SCAN-D4": 73.4, "CCSD(T)": 93.4, "range": "20.0 kJ/mol, 23% of their mean size", "signs": "agree"}, "of_which_zero_point_kJ_mol": -5.0, "entropy_at_298_K_J_mol_K": -143.2, "parting": ["Ga–C 2.27 Å, order 0.52", "H–N 1.32 Å, order 0.40"], "forming": ["Ga–N 1.99 Å, order 0.65", "H–C 1.43 Å, order 0.46"], "other_bonds_between_the_two": ["Ga–H 1.88 Å, order 0.15"], "charge_on_the_first_reactants_atoms_e": -0.02, "structure_Å": "Ga 0.00 0.00 0.00; C -0.46 -0.50 1.84; H -1.48 -0.90 1.90; H 0.23 -1.27 2.22; H -0.40 0.37 2.51; C 0.44 -1.88 -1.19; H 0.99 -2.75 -0.80; H 0.50 -1.87 -2.29; H -0.62 -2.08 -0.95; N -0.98 1.17 -1.04; H -0.82 1.20 -2.03; H -1.98 1.22 -0.88; N 1.94 0.23 -0.40; H 1.41 -0.87 -0.89; H 2.21 0.97 -1.04; H 2.62 0.16 0.35"}], "lowest_complexes_found": [{"what": "the reactants' complex", "enthalpy_over_the_free_reactants_at_298_K_kJ_mol": {"ωB97M-V": -59.0, "PW6B95-D3(BJ)": -53.8, "PBE0-D3(BJ)": -60.0, "r²SCAN-D4": -61.5, "range": "7.7 kJ/mol, 13% of their mean size", "signs": "agree"}, "entropy_at_298_K_J_mol_K": -136.3, "parting": ["Ga–C 1.98 Å, order 1.04", "H–N 1.01 Å, order 0.97"], "forming": ["Ga–N 2.18 Å, order 0.37", "H–C 3.17 Å, order 0.00"], "charge_on_the_first_reactants_atoms_e": -0.25}]}], "rates": {"°C": [100, 200, 300, 400], "log10_rate_constant_cm3_per_molecule_and_s": {"ωB97M-V": [-25.8, -23.3, -21.5, -20.2], "PW6B95-D3(BJ)": [-26.0, -23.4, -21.6, -20.3], "PBE0-D3(BJ)": [-24.1, -22.0, -20.4, -19.2], "r²SCAN-D4": [-23.3, -21.3, -19.8, -18.7], "CCSD(T)": [-26.0, -23.5, -21.6, -20.3], "range": [2.7, 2.2, 1.8, 1.6]}, "ωB97M-V_log10_chance_per_collision": [-16.6, -14.1, -12.4, -11.1], "ωB97M-V_limited_at_300_°C_by": "a saddle", "ωB97M-V_tunnelling_factor_at_the_highest_saddle": [8.2, 3.1, 2.1, 1.7]}, "run_times": ["search over shapes, conformers and spins, with the learned potential OrbMol-v2, 4 runs (4 to 12 atoms): 9 to 38 s each on 4 vCPUs (AMD EPYC, Intel Xeon).", "ωB97X-D3(BJ) relaxations and vibrations, and single points in four functionals, in PySCF, 3 runs (4 to 12 atoms): 15 to 426 s each on 4 vCPUs (AMD EPYC).", "ωB97X-D3(BJ) relaxations and vibrations, and single points in four functionals, in PySCF (11 atoms): 237 s on 8 vCPUs (AMD EPYC).", "search for a reaction's path, with the learned potential OrbMol-v2, 2 runs (16 atoms): 310 to 345 s each on 16 vCPUs (AMD EPYC, Intel Xeon).", "ωB97X-D3(BJ) saddle search and vibrations, and single points in four functionals, in PySCF (16 atoms): 424 s on 8 vCPUs (Intel Xeon).", "ωB97X-D3(BJ) relaxation of a complex, its vibrations, and single points in four functionals, in PySCF (16 atoms): 437 s on 8 vCPUs (Intel Xeon).", "CCSD(T) in a triple-zeta basis, and MP2 in that and a quadruple-zeta one, in PySCF (16 atoms): 2,552 s on 16 vCPUs (AMD EPYC).", "CCSD(T) in a triple-zeta basis, and MP2 in that and a quadruple-zeta one, in PySCF, 2 runs (11 to 12 atoms): 395 to 636 s each on 8 vCPUs (AMD EPYC, Intel Xeon).", "CCSD(T) in a triple-zeta basis, and MP2 in that and a quadruple-zeta one, in PySCF, 2 runs (4 to 5 atoms): 7 to 8 s each on 4 vCPUs (AMD EPYC)."]}